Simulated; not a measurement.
{"formula": "KNpF8", "space_group": "P4/nmm", "property": "effective masses", "method": {"name": "r²SCAN without spin–orbit coupling or phonons, as the bare bands' conductivity masses, averaged over each edge's carriers at 300 K", "program": "The DFT code and BoltzTraP2 26.3.1"}, "notes": ["A carrier's mass is the harmonic mean over directions.", "The distance to the next band is the least at one k-point, among the states within 0.1 eV of the edge.", "Values are capped at 50 mₑ. A heavier mass is only rough, and the interpolation's noise can make it far too light.", "In reality an actinide's 5f bands are much changed by spin–orbit coupling and by correlation, which are left out, so the figures for any edge that is made of them are only a rough guide.", "The remaining notes are on the crystal's structure and ground state.", "Where empty 5f levels set the gap, that in r²SCAN can be far narrower than a hybrid functional's, and we haven't tested it against measurement.", "With spin–orbit coupling a gap in r²SCAN is usually too narrow, so it needn't be nearer the real one than the gap without."], "caution": "Some of these results are doubtful; see the notes after them.", "structure": {"origin_choice": 2, "cell": {"a": 7.464, "c": 5.251}, "sites": [["K", "2a", 0.75, 0.25, 0], ["Np", "2c", 0.25, 0.25, 0.4091], ["F", "8i", 0.25, 0.0187, 0.6233], ["F", "8j", 0.0885, 0.0885, 0.185]], "relaxed_in": "r²SCAN", "starting_structure": "a guess, made by putting other elements into another crystal's structure, and relaxing or resizing it with learned potentials"}, "values": {"electron_mass_mₑ": 38, "electron_masses_by_direction_mₑ": {"in the ab plane": "over 50", "along c": 20}, "electron_density_of_states_mass_mₑ": 37, "effective_density_of_conduction_states_at_300_K_per_cm3": 5.8e+21, "conduction_bottom_at": "Z", "distance_to_the_next_conduction_band_eV": 0.0, "hole_mass_mₑ": 9.2, "hole_masses_by_direction_mₑ": {"in the ab plane": 6.5, "along c": "over 50"}, "hole_density_of_states_mass_mₑ": 9.7, "effective_density_of_valence_states_at_300_K_per_cm3": 7.5e+20, "valence_top_at": "Z", "distance_to_the_next_valence_band_eV": 0.0}, "ground_state": {"method": "r²SCAN", "program": "dft", "energy_above_hull_meV_per_atom": 5, "magnetic_order": "none"}, "notes_on_the_results": {"notes": ["Electrons, whose edge lies at Z: 72 mₑ in the ab plane and 19.8 along c, with a harmonic mean of 38.4. Their density-of-states mass, with all bands and valleys, is 37.5 mₑ. Two bands meet at the edge, to within 5 meV.", "Holes, whose edge lies at Z: 6.45 mₑ in the ab plane and 60 along c, with a harmonic mean of 9.19. Their density-of-states mass, with all bands and valleys, is 9.67 mₑ. At the edge's own wavevector, the next band lies 0.10 eV lower. Among the states within 0.1 eV of the edge, that vertical distance falls to zero."], "on_the_method": {"known_error": "We have no test on bands as narrow as its electrons' and holes', whose masses depend strongly on the functional, and whose real carriers often hop as small polarons."}}, "run_times": {"this_property": ["r²SCAN single point with band energies (20 atoms, 45 k-points, bands at 30 k-points): 38 s on 4 vCPUs (Intel Xeon).", "r²SCAN single point with band energies, 4 runs (20 atoms, 45 k-points): from 37 s (bands at 154 k-points) to 73 s (bands at 320 k-points) on 16 vCPUs (Intel Xeon), summing to 3.5 min.", "BoltzTraP2, band interpolation and Boltzmann transport (20 atoms, 21 bands, 352 irreducible k-points): 8 s on 4 vCPUs (AMD EPYC).", "Together these used 59 vCPU-minutes."]}}